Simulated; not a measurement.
{"formula": "LuY15O24", "space_group": "C2", "property": "Bader charges", "method": {"name": "r²SCAN, with Bader's analysis of the density", "program": "our DFT code", "known_error": "In our tests on over 100 crystals, our DFT code's and VASP's mean charges of an element differed by 0.01 e in the median, and by about 0.3 e at most, in perchlorates, where our DFT code's match a calculation with all the electrons."}, "notes": ["A Bader charge is not an oxidation state: in a salt it's usually smaller, and in an alloy it also counts how the atoms share the space.", "Our own script averages the atoms' charges, and gives any maximum of the density on a bond between two like atoms of a non-metal or metalloid to those atoms.", "The remaining notes are on the crystal's structure and ground state.", "The gap in r²SCAN is typically 20 to 30% too narrow, by our tests."], "values": {"mean_charges_e": {"Lu": 2.18, "Y": 2.21, "O": -1.47}, "mean_basin_volumes_Å3": {"Lu": 12.5, "Y": 12.9, "O": 16.2}}, "structure": {"cell": {"a": 14.973, "b": 10.594, "c": 10.593, "beta": 134.95}, "sites": [["Lu", "2a", 0, 0.0005, 0], ["Y", "2a", 0, 0.4996, 0], ["Y", "2b", 0, 0.4345, 0.5], ["Y", "2b", 0, 0.9348, 0.5], ["Y", "4c", 0.0001, 0.2166, 0.2495], ["Y", "4c", 0.0008, 0.7181, 0.25], ["Y", "4c", 0.2169, 0.9677, 0.9676], ["Y", "4c", 0.218, 0.467, 0.4684], ["Y", "4c", 0.2496, 0.2166, 0.2816], ["Y", "4c", 0.2494, 0.7179, 0.2168], ["O", "4c", 0.0964, 0.8492, 0.9893], ["O", "4c", 0.0985, 0.0874, 0.7078], ["O", "4c", 0.0985, 0.3469, 0.2077], ["O", "4c", 0.0985, 0.5874, 0.4892], ["O", "4c", 0.1284, 0.0741, 0.2777], ["O", "4c", 0.1302, 0.358, 0.7821], ["O", "4c", 0.1298, 0.5773, 0.9779], ["O", "4c", 0.1301, 0.858, 0.479], ["O", "4c", 0.139, 0.1182, 0.0201], ["O", "4c", 0.1407, 0.315, 0.5203], ["O", "4c", 0.1413, 0.6185, 0.2615], ["O", "4c", 0.1411, 0.8153, 0.7622]], "relaxed_in": "r²SCAN", "starting_structure": "a guess, made by putting other elements into another crystal's structure, and relaxing or resizing it with learned potentials"}, "ground_state": {"method": "r²SCAN", "program": "our DFT code", "energy_above_hull_meV_per_atom": 1, "magnetic_order": "none"}, "run_times": {"this_property": ["Our DFT code, r²SCAN single point with Bader charges (40 atoms, 4×4×4 k-mesh): 37 s on 16 vCPUs (AMD EPYC)."]}}